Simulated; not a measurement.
{"formula": "AuSbSe", "space_group": "C2/c", "property": "infrared spectrum", "method": {"name": "r²SCAN+rVV10, from the harmonic vibrations at Γ and the Born charges, with the response to a field in r²SCAN", "program": "dft", "known_error": "In our tests of r²SCAN on 200 measured infrared and Raman lines of 41 crystals, half of the frequencies were within 1.6% and nine in ten within 7%, soft ones worst, but no intensity was compared with a measurement."}, "notes": ["By symmetry, the optical modes are 9Ag + 9Bg, seen in Raman spectra alone; and 8Au + 7Bu, seen in infrared spectra alone.", "Only a few kinds of bond are examined in naming a mode's motion, so it may also stretch others.", "The lines are at their harmonic, transverse frequencies. Stability away from Γ wasn't calculated. Intensities are areas, averaged over directions and for a mole of the formula as it's written. A relative one has the largest as 100, and is null where symmetry forbids the line. Brackets give the direction of the field that is absorbed. Only the main shares of the kinetic energy are given.", "The values leave out spin–orbit coupling.", "The remaining notes are on the crystal's structure and ground state.", "Without spin–orbit coupling, a narrow gap in r²SCAN+rVV10 of a compound of Sb, Te, Hg or Tl can be too wide as well as too narrow."], "caution": "Some of these results are doubtful; see the notes after them.", "values": {"infrared_active_lines": 15, "strongest_line_cm-1": null}, "structure": {"cell": {"a": 11.485, "b": 4.456, "c": 11.889, "beta": 104.67}, "sites": [["Au", "8f", 0.1322, 0.2176, 0.1316], ["Sb", "8f", 0.0358, 0.2174, 0.9016], ["Se", "8f", 0.2008, 0.1337, 0.3546]], "relaxed_in": "r²SCAN+rVV10", "starting_structure": "a guess, made by putting other elements into another crystal's structure, and relaxing or resizing it with learned potentials"}, "ground_state": {"method": "r²SCAN+rVV10", "program": "dft", "energy_above_hull_meV_per_atom": 1, "magnetic_order": "none"}, "notes_on_the_results": {"notes": ["Those differ slightly, which adds to the error of any difference between the runs, and can by itself fail a check.", "In r²SCAN+rVV10 the gap is only 0.20 eV, under the 0.3 eV that we ask of an infrared spectrum. So the spectrum's numbers are only as calculated, and none but the number of lines counts as a value.", "The second strongest line, at 121 cm⁻¹, is 91% as strong as the strongest, so a small error could make them change places.", "The Born charges, as means over directions and each element's atoms, are 0.71 for Au, 1.96 for Sb and −2.67 for Se. A line's dipole needn't follow from the mean Born charges, since their principal values run from 0.04 to 1.12 for Au, from 1.47 to 2.44 for Sb and from −3.71 to −1.48 for Se.", "The remaining notes are on the crystal's structure and ground state.", "Learned potentials relaxed some other structures of this formula and put them higher, and DFT didn't calculate them, so one may still be lower."]}, "run_times": {"this_property": ["r²SCAN+rVV10 finite-difference Γ-point phonons with their ground state (12 atoms, 150 k-points): 6.5 min on 16 vCPUs (Intel Xeon).", "r²SCAN DFPT permittivity and Born charges with their ground state (12 atoms, 150 k-points, 360-point k-mesh for the field's response in a reduced basis): 14 min on 16 vCPUs (Intel Xeon).", "r²SCAN DFPT permittivity and Born charges with their ground state (12 atoms, 540 k-points, further k-points of its own for the field's response): 6.2 min on 16 vCPUs (Intel Xeon).", "Together these used 7.0 vCPU-hours."]}}